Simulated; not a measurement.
{"property": "ideal tensile strength", "host": "SnS2", "host_structure": "1T", "load": "tension along [1 0 -1 0]", "series": ["Ideal strengths of 1T-SnS2", "The ideal strength of 1T crystals in tension along [1 0 -1 0]"], "definition": "The crystal is stretched along [1 0 -1 0], which is z, with its atoms and the other five stresses relaxed. The x axis is along [-1 2 -1 0]. The ideal strength is the first peak of the true stress against the engineering strain, along a path that keeps the cell's periodicity and the symmetry that the load leaves. It is an upper bound for a crystal with no defects, and real ones usually fail far below it.", "method": "r²SCAN+rVV10, rev-vdW-DF2 and optB88-vdW each relaxed the crystal and followed its own path, in VASP 6.6.1 (a patched build), in a cell of 3 atoms with 1,944 k-points and Gaussian smearing of 0.1 eV. All values are from plane waves to 600 eV and the PAW datasets Sn_d_GW and S_h. Stresses were corrected for the basis's Pulay stress. An optimiser of ours relaxed whatever the load's symmetry leaves free, until what was left should change the stress by about 1% or 0.02 GPa, though a point, even the peak, can be some 6% high where the crystal is about to give way. The highest point was then nudged, within that symmetry, and relaxed again more tightly. A fall of under 2% or 0.03 GPa isn't counted as a peak. The peak is the highest calculated point, so its strain can be off by half a step, and its stress can be about 2% low. HSE06 is a single point at r²SCAN+rVV10's peak, on 144 k-points. Its stress is the slope of its energy along that path, with r²SCAN+rVV10's change to the finer mesh added, so it only estimates its own peak. It has no dispersion. The runs had no spin. r²SCAN+rVV10's path was tested near its highest stress, and further back if it was unstable there. The test took the phonons by finite displacements (Phonopy), at the 12 wavevectors of a supercell of 36 atoms with 24 k-points, and long waves in every direction from the elastic constants under that stress. It misses instabilities at other wavevectors, and any that has healed by that strain. Wavevectors are in the conventional cell's reciprocal vectors. Gaps are those on the k-mesh. There is no spin–orbit coupling, zero-point motion or temperature.", "known_errors": "On the cases calculated so far, the main method missed its check against published measurements, most of them taken from abstracts or at second hand: the limit in tension should be at least the strength of the best whiskers, nanowires and sheets, and was 2.4 times that at the median of 31 axes. But it was over 10% below in 5, mostly fcc metals along [1 1 0], whose measurements are themselves doubtful. Over all, the order was right in 84% of the pairs whose measurements differ by over 30%. In a sample of cases, a finer k-mesh with less smearing moved most peaks by under 1%, but several metals' by up to 7%. Where a curve pauses, the mesh can also decide whether that pause counts as the first peak, and so change the value severalfold. Single points in a second code, our DFT code, on the same structures gave most peak stresses within 2%, and all over 1 GPa within 6%. Where PBEsol's peak was estimated in the same way as HSE06's, as a test, it missed that functional's own by 1% at the median, but by over 10% in a few cases. ", "peak_stress_GPa": {"r2SCAN+rVV10": 10.7, "rev-vdW-DF2": 9.82, "optB88-vdW": 9.35, "HSE06": 10.4}, "agreement": "The methods span 1.35 GPa, or 13% of their mean size.", "strain_at_the_peak_percent": {"r2SCAN+rVV10": 17.5, "rev-vdW-DF2": 17.5, "optB88-vdW": 17.5}, "how_the_path_ends": {"r2SCAN+rVV10, rev-vdW-DF2 and optB88-vdW": "The stress passes through a smooth peak."}, "earlier_instability": "In r²SCAN+rVV10 the path becomes unstable at about 12.5% strain and 10.1 GPa, which is 94% of its highest stress, by a soft phonon at q = (0.667, -0.333, 0). Beyond that the crystal would leave this path. It may fail there, or turn into a less symmetric form that carries more, which wasn't followed.", "peak_stress_over_modulus_under_this_load_r2SCAN+rVV10": 0.087, "unstrained_crystal": {"space_group": "P-3m1 (164)", "conventional_cell_to_which_the_indices_refer": {"r2SCAN+rVV10": {"a_ang": 3.663, "c_ang": 5.958, "gamma": 120.0}, "rev-vdW-DF2": {"a_ang": 3.687, "c_ang": 5.882, "gamma": 120.0}, "optB88-vdW": {"a_ang": 3.71, "c_ang": 5.908, "gamma": 120.0}}, "modulus_under_this_load_from_the_elastic_constants_r2SCAN+rVV10_GPa": 123, "the_same_from_a_parabola_through_the_path's_first_three_points_r2SCAN+rVV10_GPa": 124, "structure_r2SCAN+rVV10": {"cell_ang": [[-1.831, 0.0, 3.172], [3.663, 0.0, 0.0], [0.0, 5.958, 0.0]], "atoms_ang": ["Sn 0.000 0.000 0.000", "S 1.831 1.464 1.057", "S 0.000 4.494 2.115"]}}, "path_r2SCAN+rVV10": {"columns": ["strain_percent", "stress_GPa", "energy_meV_per_atom", "volume_change_percent", "strain_along_x_percent", "strain_along_y_percent", "the_Sn–S_bond_that_stretches_most_ang", "space_between_layers_ang", "gap_eV"], "rows": ["0.0 | 0.0 | 0.0 | 0.0 | 0.0 | 0.0 | 2.572 | 3.029 | 1.73", "1.0 | 1.21 | 0.9 | 0.5 | -0.2 | -0.3 | 2.586 | 3.023 | 1.65", "2.5 | 2.9 | 5.3 | 1.1 | -0.5 | -0.8 | 2.609 | 3.006 | 1.52", "5.0 | 5.39 | 20.0 | 2.0 | -0.9 | -1.9 | 2.65 | 2.967 | 1.31", "7.5 | 7.45 | 42.5 | 2.9 | -1.3 | -3.1 | 2.696 | 2.922 | 1.13", "10.0 | 9.04 | 70.9 | 3.8 | -1.5 | -4.2 | 2.748 | 2.883 | 0.99", "12.5 | 10.1 | 103.5 | 4.9 | -1.7 | -5.1 | 2.805 | 2.855 | 0.91", "15.0 | 10.6 | 138.3 | 6.2 | -1.9 | -5.9 | 2.867 | 2.833 | 0.9", "17.5 | 10.7 | 173.8 | 7.1 | -2.1 | -6.8 | 2.933 | 2.797 | 0.94", "18.8 | 10.6 | 191.3 | 7.6 | -2.2 | -7.3 | 2.967 | 2.776 | 0.98", "20.0 | 10.3 | 208.3 | 8.6 | -2.4 | -7.3 | 3.004 | 2.785 | 1.07"]}, "tests_of_stability_r2SCAN+rVV10": {"columns": ["strain_percent", "lowest_phonon", "stiffness_of_the_softest_long_wave_GPa"], "rows": ["10.0 | 1.48 THz at q = (0.167, 0.167, 0.5) | 9.4", "12.5 | 0.22i THz at q = (0.667, -0.333, 0) | 8.6", "15.0 | 1.94i THz at q = (0.667, -0.333, 0) | 3.9"]}, "path_rev-vdW-DF2_strain_percent_and_stress_GPa": "0.0 -0.01; 1.0 1.06; 2.5 2.57; 5.0 4.78; 7.5 6.63; 10.0 8.06; 12.5 9.06; 15.0 9.63; 17.5 9.82; 20.0 9.59; 22.5 9.01", "path_optB88-vdW_strain_percent_and_stress_GPa": "0.0 0.0; 1.0 1.04; 2.5 2.5; 5.0 4.65; 7.5 6.42; 10.0 7.78; 12.5 8.7; 15.0 9.18; 17.5 9.35; 20.0 9.06", "at_the_highest_stress_r2SCAN+rVV10": {"space_group": "C2/m (12)", "stresses_xx_yy_zz_yz_xz_xy_GPa_tension_positive": [0.0, 0.0, 10.7, -0.01, 0.0, 0.0], "bonds_in_the_cell_with_their_lengths_unstrained_and_here_ang": ["2 Sn–S: 2.57 to 2.93", "4 Sn–S: 2.57 to 2.53"], "structure": {"cell_ang": [[-1.792, 0.0, 3.727], [3.584, 0.0, 0.0], [0.0, 5.552, -0.287]], "atoms_ang": ["Sn 0.000 0.000 0.000", "S 1.792 1.378 1.138", "S 0.000 4.174 2.302"]}}, "gaps_there_on_HSE06's_mesh_eV": {"HSE06": 1.54, "r2SCAN+rVV10": 0.99}, "run_times": ["r²SCAN+rVV10 relaxation of the crystal, in VASP (3 atoms): 1,104 s on 16 vCPUs (Intel Xeon).", "r²SCAN+rVV10 relaxations along the path, in VASP, 2 runs (3 atoms): 1,145 to 1,290 s each on 16 vCPUs (AMD EPYC, Intel Xeon).", "HSE06 single point at the peak, in VASP (3 atoms): 1,048 s on 32 vCPUs (Intel Xeon).", "r²SCAN+rVV10 single point at the peak, in VASP (3 atoms): 42 s on 16 vCPUs (AMD EPYC).", "r²SCAN+rVV10 phonons and stiffness of the unstrained crystal, in VASP (24 atoms): 2,078 s on 32 vCPUs (AMD EPYC).", "r²SCAN+rVV10 phonons and stiffness of the strained crystal, in VASP, 3 runs (36 atoms): 4,036 to 4,703 s each on 32 vCPUs (AMD EPYC, Intel Xeon).", "rev-vdW-DF2 relaxation of the crystal, in VASP (3 atoms): 253 s on 16 vCPUs (AMD EPYC).", "rev-vdW-DF2 relaxations along the path, in VASP (3 atoms): 1,277 s on 16 vCPUs (AMD EPYC).", "optB88-vdW relaxation of the crystal, in VASP (3 atoms): 255 s on 16 vCPUs (AMD EPYC).", "optB88-vdW relaxations along the path, in VASP (3 atoms): 903 s on 16 vCPUs (AMD EPYC)."]}